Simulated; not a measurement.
{"material": "P2₁/c La₂SiO₅(010) on P-4m2 InGaSb₂(100) [zincblende (110)]", "family": "junctions of semiconductors and insulators", "design": {"substrate": "InGaSb2", "film": "La2SiO5", "fit": 1}, "method": "One abrupt interface between two stoichiometric slabs in vacuum, at 0 K, with the film strained to the substrate. Indices are on the axes of each space group's standard setting. Each crystal was relaxed beforehand in r²SCAN+rVV10 in VASP. The learned potential PET-MAD ranked its faces and endings, and with D3 chose the arrangement, and but for magnetic metals and some other magnets set the film's thinning and inner displacements and each slab's far face, which DFT holds as they are. r²SCAN+rVV10 in our DFT code (PAW, 480 eV, dipole correction) relaxed up to 6 Å on each side of the interface, and the same atoms of each slab alone, for up to three pairs of endings. The values are those of the pair with the highest work of separation less the cost of its two cuts, which is the potential's less what the bare slabs gain in DFT. Band edges are those of the unstrained bulk crystals in HSE06, plus any spin–orbit shift from r²SCAN in VASP, lined up by the atoms' potentials in each slab's middle, and followed to the interface along any field there.", "check_against_measurements": {"summary": "The valence offsets were compared with published measurements on 103 pairs, whatever face was measured, and the conduction offsets on 40, many of them derived from measured gaps. They were 0.91 and 0.93 eV off (root mean square). Half of the valence offsets were within 0.38 eV, but 19 missed by over 1 eV, and the worst by 3.9 eV. Sorted afterwards, those with a face that is said to be made neutral by a partly filled plane, or with a warning of a field, did no better than predicting no change, and those with a gap of over 6 eV were about 1.2 eV off. The work and the dipole are unchecked. About a fifth of the library was added after this comparison: most of its magnets, ordered alloys and semimetals, every crystal of over 24 atoms, and those with Pr, Nd or a noble gas.", "properties": {"valence offset": {"bar": "missed, with a mean error in a change of 0.92 eV, against a bar of 0.35 and 1.76 for predicting no change", "least_change_taken_as_resolved": "0.95 eV"}, "conduction offset": {"bar": "missed, with a mean error in a change of 0.70 eV, against a bar of 0.35 and 1.42 for predicting no change", "least_change_taken_as_resolved": "0.95 eV"}}}, "warnings": ["Under this face, InGaSb₂'s ordered cell has planes with unlike shares of In and Ga, where a random alloy's are alike. So its bare levels and the values belong to this ordering and ending, and needn't be the alloy's.", "InGaSb₂ is a small ordered cell, which stands for a crystal whose mixed atoms are usually disordered. Its gap and band edges may differ from a random one's by a few tenths of an eV.", "Only those faces of La₂SiO₅ that have small cells were tried, so it may have one of lower energy.", "Nothing tests how far the two crystals would react in time, or whether this interface could be grown. Other faces, endings or oxygen contents can give very different values."], "caution": "Some of these results are doubtful; see the notes after them.", "substrate": {"formula": "InGaSb2", "space_group": "P-4m2", "lattice_lengths_A": [4.445, 4.445, 6.388], "face": "(100)", "cells_in_the_ending": 1, "outer_planes_before_relaxing": "InSb, GaSb at 2.2 Å", "on_the_relaxed_bare_face": "each element's outermost atom lies at a depth of 0.0 Å for Sb, 0.7 Å for In and 2.4 Å for Ga", "hse06_gap_eV": 0.11, "r2scan_rvv10_gap_without_spin_orbit_coupling_eV": 0.06, "spin_orbit_coupling_included": true, "bare_ionisation_energy_eV": 4.44, "bare_electron_affinity_eV": 4.32}, "film": {"formula": "La2SiO5", "space_group": "P2_1/c", "lattice_lengths_A": [9.279, 7.502, 7.012], "face": "(010)", "cells_in_the_ending": 1, "outer_planes_before_relaxing": "O, La₂O₂ at 0.8 Å, SiO at 1.3 Å, O at 1.6 Å", "on_the_relaxed_bare_face": "each element's outermost atom lies at a depth of 0.0 Å for O, 0.8 Å for La and 1.2 Å for Si", "note": "The lattice lengths are the unstrained crystal's, and the bare levels the strained film's.", "hse06_gap_eV": 6.24, "r2scan_rvv10_gap_without_spin_orbit_coupling_eV": 5.07, "spin_orbit_coupling_included": true, "bare_ionisation_energy_eV": 6.51, "bare_electron_affinity_eV": 0.27}, "fit": "2 cells of La₂SiO₅(010) on 4 of InGaSb₂(100), with [100] along [010], in 113.6 Å² and 240 atoms; the film is strained by −3.4% and −4.6% in the plane and +6.0% along its normal", "values": {"valence_offset_eV": -3.79, "conduction_offset_eV": 2.34, "work_of_separation_J_per_m2": 0.84, "shortest_distance_across_A": 2.2, "interface_dipole_eV": -1.72, "alignment": "straddling (type I), with the lower conduction edge in InGaSb₂ and the higher valence edge in InGaSb₂"}, "standard_errors": {}, "definitions": {"valence_offset_eV": "The film's valence edge less the substrate's.", "conduction_offset_eV": "The film's conduction edge less the substrate's.", "work_of_separation_J_per_m2": "The energy to part the interface into two relaxed slabs, with the film still strained.", "shortest_distance_across_A": "The shortest distance between an atom of the substrate and one of the film.", "interface_dipole_eV": "How far joining raises the film's levels against the substrate's, from where a common vacuum level puts them."}, "search": ["the learned potential PET-MAD, with D3's dispersion, relaxed 32 placings of 2 pairs of endings, and has a work of separation of 0.83 J/m² for this one", "InGaSb₂ ends, before relaxing and in one cell of its face, in InSb, GaSb at 2.2 Å", "La₂SiO₅ ends, before relaxing and in one cell of its face, in O, La₂O₂ at 0.8 Å, SiO at 1.3 Å, O at 1.6 Å", "InGaSb₂'s indices are on its ordered cell's axes, and its (100) is the (110) face of its parent zincblende"], "other_endings": ["in the same DFT with InGaSb₂ ending in GaSb, InSb at 2.2 Å, which ranks 0.12 J/m² behind: valence offset −3.52 eV, conduction offset +2.61 eV, dipole −1.60 eV and work of separation 0.72 J/m², with a bare ionisation energy of 4.59 eV for InGaSb₂ and O–Ga nearest across (its joined cell's furthest atom, of O, moved 0.83 Å)"], "bonding": "shortest distance across 2.20 Å (O–In, the film's atom first); contacts within 1.17 times their covalent radii and 0.7 Å of both atoms' shortest: O–In 3.5 per nm² at 2.20–2.32 Å, La–Sb 4.4 per nm² at 3.23–3.56 Å", "structure": {"cell_A": [[-8.889, 0.0, 0.0], [-4.445, -12.776, 0.0], [0.0, 0.0, 56.0]], "symbols": "Ga Sb In Sb Ga Sb In Sb Ga Sb In Sb Ga Sb In Sb Ga Sb In Sb Ga Sb In Sb Ga Sb In Sb Ga Sb In Sb Ga Sb In Sb Ga Sb In Sb Ga Sb In Sb Ga Sb In Sb Ga Sb In Sb Ga Sb In Sb Ga Sb In Sb Ga Sb In Sb Ga Sb In Sb Ga Sb In Sb Ga Sb In Sb Ga Sb In Sb O La O O La Si O O O O Si La O O La O O La O O La Si O O O O Si La O O La O O La O O La Si O O O O Si La O O La O O La O O La Si O O O O Si La O O La O O La O O La Si O O O O Si La O O La O O La O O La Si O O O O Si La O O La O O La O O La Si O O O O Si La O O La O O La O O La Si O O O O Si La O O La O O La O O La Si O O O O Si La O O La O O La O O La Si O O O O Si La O O La O", "substrate_atoms": 80, "positions_from_the_learned_potential_A": [[-6.67, -3.63, 8.11], [-8.89, -4.83, 7.25], [-8.89, -6.31, 9.69], [-6.67, -1.65, 9.85], [-6.67, -3.19, 12.01], [-8.89, -4.68, 12.01], [-8.89, -6.39, 14.24], [-6.67, -1.71, 14.24], [-6.67, -3.19, 16.46], [-8.89, -4.68, 16.46], [-8.89, -6.39, 18.68], [-6.67, -1.71, 18.68], [-6.67, -3.19, 20.9], [-8.89, -4.68, 20.9], [-8.89, -6.36, 23.18], [-6.7, -1.68, 23.09], [-6.67, -3.23, 25.24], [-8.94, -4.65, 25.42], [-9.14, -6.47, 27.61], [-6.48, -1.97, 27.5], [-2.23, -3.63, 8.11], [-4.45, -4.83, 7.25], [-4.44, -6.31, 9.69], [-2.22, -1.65, 9.85], [-2.22, -3.19, 12.01], [-4.44, -4.68, 12.01], [-4.44, -6.39, 14.24], [-2.22, -1.71, 14.24], [-2.22, -3.19, 16.46], [-4.44, -4.68, 16.46], [-4.44, -6.39, 18.68], [-2.22, -1.71, 18.68], [-2.22, -3.19, 20.9], [-4.44, -4.68, 20.9], [-4.43, -6.4, 23.11], [-2.22, -1.64, 23.04], [-2.21, -3.05, 25.25], [-4.39, -4.61, 25.25], [-4.38, -6.43, 27.37], [-2.19, -1.62, 27.43], [-6.67, -10.02, 8.11], [-8.89, -11.22, 7.25], [-8.89, -12.7, 9.69], [-6.67, -8.04, 9.85], [-6.67, -9.58, 12.01], [-8.89, -11.07, 12.01], [-4.44, 0.0, 14.24], [-6.67, -8.1, 14.24], [-6.67, -9.58, 16.46], [-8.89, -11.07, 16.46], [-4.44, 0.0, 18.68], [-6.67, -8.1, 18.68], [-6.67, -9.58, 20.9], [-8.89, -11.07, 20.9], [-8.91, -12.74, 23.18], [-6.67, -8.08, 23.09], [-6.7, -9.46, 25.36], [-8.91, -10.97, 25.38], [-4.49, -0.04, 27.49], [-6.72, -8.04, 27.58], [-11.11, -10.02, 8.11], [-4.45, -11.22, 7.25], [-4.44, -12.7, 9.69], [-11.11, -8.04, 9.85], [-11.11, -9.58, 12.01], [-4.44, -11.07, 12.01], [0.0, 0.0, 14.24], [-11.11, -8.1, 14.24], [-11.11, -9.58, 16.46], [-4.44, -11.07, 16.46], [0.0, 0.0, 18.68], [-11.11, -8.1, 18.68], [-11.11, -9.58, 20.9], [-4.44, -11.07, 20.9], [-4.46, -12.69, 23.21], [-11.1, -8.09, 23.1], [-11.15, -9.51, 25.33], [-4.46, -11.01, 25.48], [-8.65, -0.25, 27.49], [-11.27, -8.34, 27.69], [-10.51, -6.33, 48.75], [-11.67, -8.19, 47.93], [-5.81, -12.03, 47.84], [-4.92, -9.02, 47.87], [-6.42, -7.33, 47.69], [-9.57, -5.99, 47.5], [-4.2, -6.45, 47.43], [-10.93, -10.22, 46.98], [-9.67, -7.36, 46.56], [-7.74, -11.2, 46.4], [-11.09, -11.69, 46.31], [-5.43, -10.33, 45.98], [-6.98, -8.44, 45.8], [-5.96, -5.66, 45.85], [-9.16, -9.44, 45.43], [-10.18, -11.73, 44.99], [-11.33, -8.49, 44.73], [-10.28, -6.22, 44.22], [-4.89, -8.95, 43.87], [-5.88, -11.69, 43.95], [-6.47, -7.05, 43.83], [-3.37, -8.58, 43.44], [-8.82, -7.96, 43.4], [-8.57, -10.49, 43.09], [-3.29, -7.17, 42.62], [-11.87, -9.69, 42.3], [-8.47, -9.08, 42.27], [-5.33, -10.57, 41.88], [-5.95, -5.96, 41.79], [-6.96, -8.69, 41.85], [-10.43, -11.45, 41.53], [-9.38, -9.2, 40.96], [-10.49, -6.0, 40.78], [-11.54, -8.26, 40.21], [-5.85, -11.88, 39.89], [-4.84, -9.15, 39.95], [-6.44, -7.37, 39.86], [-9.59, -5.89, 39.46], [-4.09, -6.49, 39.44], [-11.07, -10.37, 39.13], [-9.65, -7.29, 38.64], [-7.74, -11.16, 38.33], [-11.13, -11.77, 38.3], [-5.39, -10.28, 37.91], [-6.99, -8.5, 37.81], [-5.98, -5.77, 37.88], [-9.17, -9.4, 37.55], [-10.23, -11.65, 36.98], [-11.33, -8.46, 36.8], [-10.29, -6.2, 36.23], [-4.87, -8.97, 35.92], [-5.88, -11.69, 35.98], [-6.5, -7.08, 35.88], [-3.35, -8.57, 35.49], [-8.85, -7.97, 35.46], [-8.54, -10.48, 35.15], [-3.17, -7.17, 34.62], [-11.89, -9.7, 34.36], [-8.49, -9.09, 34.34], [-5.36, -10.59, 33.87], [-5.97, -5.94, 33.88], [-6.96, -8.72, 33.95], [-10.47, -11.42, 33.47], [-9.47, -9.16, 33.09], [-1.91, -5.46, 31.84], [-11.53, -8.22, 32.21], [-5.89, -11.95, 31.79], [-4.68, -9.23, 32.03], [-6.58, -7.37, 31.96], [-9.5, -5.99, 31.03], [-4.3, -6.56, 31.58], [-11.11, -10.38, 30.97], [-9.56, -7.58, 30.83], [-7.28, -11.54, 29.67], [-11.18, -11.85, 30.2], [-5.26, -10.2, 29.99], [-7.08, -9.16, 30.77], [-6.15, -5.85, 29.98], [-8.93, -9.68, 29.75], [-9.98, -11.82, 29.13], [-8.28, -12.72, 48.75], [-5.0, -1.81, 47.93], [-8.03, -5.64, 47.84], [-7.14, -2.64, 47.87], [-8.65, -0.94, 47.69], [-7.35, -12.37, 47.5], [-6.42, -0.06, 47.43], [-4.27, -3.84, 46.98], [-3.01, -0.97, 46.56], [-9.97, -4.81, 46.4], [-4.43, -5.31, 46.31], [-7.66, -3.94, 45.98], [-9.2, -2.05, 45.8], [-12.63, -12.05, 45.85], [-2.49, -3.05, 45.43], [-3.51, -5.35, 44.99], [-4.66, -2.1, 44.73], [-8.05, -12.61, 44.22], [-7.11, -2.56, 43.87], [-8.11, -5.31, 43.95], [-8.69, -0.66, 43.83], [-5.6, -2.19, 43.44], [-2.15, -1.57, 43.4], [-1.91, -4.1, 43.09], [-5.51, -0.78, 42.62], [-5.2, -3.3, 42.3], [-1.8, -2.69, 42.27], [-7.55, -4.18, 41.88], [-12.61, -12.35, 41.79], [-9.18, -2.3, 41.85], [-3.76, -5.06, 41.53], [-2.71, -2.81, 40.96], [-8.27, -12.39, 40.78], [-4.87, -1.87, 40.21], [-8.07, -5.49, 39.89], [-7.06, -2.77, 39.95], [-8.66, -0.99, 39.86], [-7.36, -12.27, 39.46], [-6.31, -0.1, 39.44], [-4.4, -3.98, 39.13], [-2.98, -0.9, 38.64], [-9.96, -4.77, 38.33], [-4.47, -5.38, 38.3], [-7.61, -3.89, 37.91], [-9.21, -2.11, 37.81], [-12.65, -12.16, 37.88], [-2.51, -3.01, 37.55], [-3.56, -5.26, 36.98], [-4.67, -2.07, 36.8], [-8.06, -12.59, 36.23], [-7.09, -2.58, 35.92], [-8.1, -5.3, 35.98], [-8.72, -0.7, 35.88], [-5.58, -2.19, 35.49], [-2.18, -1.58, 35.46], [-1.87, -4.09, 35.15], [-5.42, -0.77, 34.64], [-5.2, -3.3, 34.37], [-1.82, -2.69, 34.33], [-7.58, -4.18, 33.92], [-12.63, -12.35, 33.84], [-9.19, -2.32, 33.91], [-3.81, -5.05, 33.53], [-2.77, -2.8, 33.05], [-8.51, -12.06, 32.14], [-4.87, -1.76, 32.29], [-8.2, -5.5, 31.9], [-6.98, -2.75, 32.11], [-8.75, -1.0, 31.92], [-7.32, -12.38, 31.07], [-6.56, -0.15, 31.41], [-4.58, -4.01, 31.16], [-2.98, -1.21, 30.8], [-9.35, -5.27, 29.55], [-4.65, -5.48, 30.41], [-7.36, -3.82, 30.06], [-9.2, -2.58, 30.37], [-12.67, -12.13, 29.57], [-2.32, -3.43, 30.1], [-3.66, -5.37, 29.14]], "relaxed_positions_A": [[-6.67, -3.63, 8.11], [-8.89, -4.83, 7.25], [-8.89, -6.31, 9.69], [-6.67, -1.65, 9.85], [-6.67, -3.19, 12.01], [-8.89, -4.68, 12.01], [-8.89, -6.39, 14.24], [-6.67, -1.71, 14.24], [-6.67, -3.19, 16.46], [-8.89, -4.68, 16.46], [-8.89, -6.39, 18.68], [-6.67, -1.71, 18.68], [-6.67, -3.19, 20.9], [-8.89, -4.68, 20.9], [-8.89, -6.36, 23.17], [-6.7, -1.68, 23.1], [-6.67, -3.23, 25.25], [-8.94, -4.66, 25.43], [-9.13, -6.48, 27.61], [-6.45, -1.95, 27.51], [-2.23, -3.63, 8.11], [-4.45, -4.83, 7.25], [-4.44, -6.31, 9.69], [-2.22, -1.65, 9.85], [-2.22, -3.19, 12.01], [-4.44, -4.68, 12.01], [-4.44, -6.39, 14.24], [-2.22, -1.71, 14.24], [-2.22, -3.19, 16.46], [-4.44, -4.68, 16.46], [-4.44, -6.39, 18.68], [-2.22, -1.71, 18.68], [-2.22, -3.19, 20.9], [-4.44, -4.68, 20.9], [-4.43, -6.4, 23.11], [-2.22, -1.63, 23.04], [-2.2, -3.05, 25.25], [-4.39, -4.61, 25.27], [-4.38, -6.43, 27.36], [-2.17, -1.64, 27.44], [-6.67, -10.02, 8.11], [-8.89, -11.22, 7.25], [-8.89, -12.7, 9.69], [-6.67, -8.04, 9.85], [-6.67, -9.58, 12.01], [-8.89, -11.07, 12.01], [-4.44, 0.0, 14.24], [-6.67, -8.1, 14.24], [-6.67, -9.58, 16.46], [-8.89, -11.07, 16.46], [-4.44, 0.0, 18.68], [-6.67, -8.1, 18.68], [-6.67, -9.58, 20.9], [-8.89, -11.07, 20.9], [-8.91, -12.74, 23.18], [-6.66, -8.08, 23.09], [-6.69, -9.47, 25.36], [-8.9, -10.98, 25.4], [-4.44, -0.03, 27.53], [-6.71, -8.03, 27.57], [-11.11, -10.02, 8.11], [-4.45, -11.22, 7.25], [-4.44, -12.7, 9.69], [-11.11, -8.04, 9.85], [-11.11, -9.58, 12.01], [-4.44, -11.07, 12.01], [0.0, 0.0, 14.24], [-11.11, -8.1, 14.24], [-11.11, -9.58, 16.46], [-4.44, -11.07, 16.46], [0.0, 0.0, 18.68], [-11.11, -8.1, 18.68], [-11.11, -9.58, 20.9], [-4.44, -11.07, 20.9], [-4.45, -12.7, 23.21], [-11.1, -8.08, 23.1], [-11.13, -9.52, 25.32], [-4.45, -11.01, 25.5], [-8.63, -0.27, 27.49], [-11.27, -8.32, 27.67], [-10.51, -6.34, 48.75], [-11.67, -8.2, 47.93], [-5.81, -12.04, 47.84], [-4.92, -9.03, 47.87], [-6.42, -7.33, 47.69], [-9.58, -5.99, 47.51], [-4.2, -6.45, 47.44], [-10.93, -10.23, 46.99], [-9.67, -7.37, 46.56], [-7.74, -11.2, 46.41], [-11.09, -11.7, 46.32], [-5.43, -10.34, 45.98], [-6.98, -8.45, 45.8], [-5.96, -5.67, 45.85], [-9.16, -9.45, 45.43], [-10.18, -11.74, 45.0], [-11.33, -8.49, 44.73], [-10.28, -6.23, 44.23], [-4.89, -8.96, 43.87], [-5.88, -11.7, 43.95], [-6.47, -7.05, 43.84], [-3.37, -8.58, 43.44], [-8.82, -7.96, 43.41], [-8.57, -10.49, 43.09], [-3.29, -7.18, 42.62], [-11.87, -9.69, 42.31], [-8.47, -9.09, 42.28], [-5.33, -10.57, 41.89], [-5.95, -5.97, 41.79], [-6.96, -8.69, 41.85], [-10.43, -11.46, 41.53], [-9.38, -9.2, 40.96], [-10.49, -6.01, 40.78], [-11.54, -8.26, 40.22], [-5.85, -11.89, 39.89], [-4.84, -9.16, 39.95], [-6.44, -7.38, 39.86], [-9.59, -5.89, 39.47], [-4.09, -6.5, 39.44], [-11.07, -10.37, 39.13], [-9.65, -7.3, 38.64], [-7.74, -11.17, 38.33], [-11.13, -11.78, 38.3], [-5.39, -10.29, 37.91], [-6.99, -8.5, 37.81], [-5.98, -5.78, 37.88], [-9.17, -9.41, 37.55], [-10.23, -11.66, 36.99], [-11.33, -8.46, 36.81], [-10.29, -6.21, 36.24], [-4.87, -8.97, 35.92], [-5.88, -11.7, 35.98], [-6.5, -7.09, 35.89], [-3.35, -8.58, 35.49], [-8.85, -7.97, 35.47], [-8.54, -10.49, 35.16], [-3.16, -7.17, 34.63], [-11.9, -9.7, 34.35], [-8.49, -9.09, 34.34], [-5.35, -10.58, 33.87], [-5.98, -5.94, 33.88], [-6.96, -8.73, 33.94], [-10.46, -11.43, 33.49], [-9.47, -9.17, 33.09], [-1.93, -5.47, 31.84], [-11.53, -8.23, 32.21], [-5.91, -11.95, 31.8], [-4.7, -9.23, 32.01], [-6.58, -7.38, 31.96], [-9.51, -5.99, 31.04], [-4.31, -6.56, 31.58], [-11.12, -10.38, 30.99], [-9.56, -7.59, 30.84], [-7.3, -11.56, 29.66], [-11.18, -11.85, 30.21], [-5.27, -10.22, 29.98], [-7.09, -9.17, 30.77], [-6.15, -5.86, 29.96], [-8.95, -9.69, 29.76], [-9.99, -11.81, 29.14], [-8.28, -12.72, 48.75], [-5.0, -1.81, 47.93], [-8.03, -5.65, 47.84], [-7.14, -2.64, 47.87], [-8.65, -0.95, 47.69], [-7.35, -12.38, 47.51], [-6.42, -0.07, 47.44], [-4.27, -3.84, 46.99], [-3.01, -0.98, 46.56], [-9.97, -4.81, 46.41], [-4.43, -5.31, 46.32], [-7.66, -3.95, 45.98], [-9.2, -2.06, 45.8], [-12.63, -12.05, 45.85], [-2.5, -3.06, 45.43], [-3.51, -5.35, 45.0], [-4.66, -2.11, 44.73], [-8.05, -12.61, 44.23], [-7.11, -2.57, 43.87], [-8.11, -5.31, 43.95], [-8.69, -0.67, 43.84], [-5.6, -2.2, 43.44], [-2.15, -1.58, 43.41], [-1.91, -4.1, 43.09], [-5.51, -0.79, 42.62], [-5.2, -3.3, 42.31], [-1.81, -2.7, 42.28], [-7.55, -4.19, 41.89], [-12.61, -12.36, 41.79], [-9.18, -2.31, 41.85], [-3.76, -5.07, 41.53], [-2.71, -2.81, 40.96], [-8.27, -12.4, 40.78], [-4.87, -1.88, 40.22], [-8.07, -5.5, 39.89], [-7.06, -2.77, 39.95], [-8.66, -0.99, 39.86], [-7.36, -12.28, 39.47], [-6.31, -0.11, 39.44], [-4.4, -3.98, 39.13], [-2.98, -0.91, 38.64], [-9.96, -4.78, 38.33], [-4.47, -5.39, 38.3], [-7.61, -3.9, 37.91], [-9.21, -2.11, 37.81], [-12.65, -12.17, 37.88], [-2.51, -3.02, 37.55], [-3.56, -5.27, 36.99], [-4.67, -2.07, 36.81], [-8.06, -12.6, 36.24], [-7.09, -2.58, 35.92], [-8.1, -5.31, 35.98], [-8.72, -0.7, 35.89], [-5.58, -2.19, 35.49], [-2.18, -1.59, 35.47], [-1.87, -4.1, 35.16], [-5.41, -0.78, 34.64], [-5.21, -3.31, 34.36], [-1.82, -2.7, 34.33], [-7.57, -4.17, 33.92], [-12.64, -12.35, 33.84], [-9.19, -2.32, 33.9], [-3.81, -5.06, 33.54], [-2.77, -2.81, 33.05], [-8.52, -12.06, 32.15], [-4.87, -1.77, 32.28], [-8.21, -5.51, 31.92], [-6.99, -2.76, 32.09], [-8.75, -1.0, 31.91], [-7.33, -12.39, 31.07], [-6.56, -0.15, 31.43], [-4.59, -4.01, 31.16], [-2.99, -1.21, 30.8], [-9.36, -5.27, 29.56], [-4.65, -5.48, 30.4], [-7.37, -3.84, 30.07], [-9.2, -2.58, 30.37], [-12.67, -12.14, 29.59], [-2.32, -3.44, 30.12], [-3.65, -5.37, 29.14]], "largest_force_eV_per_A": 0.032}, "notes_on_the_results": {"warnings": ["r²SCAN inverts InGaSb₂'s bands, at least with spin–orbit coupling, so its shifts are those of its p and s levels at Γ, which were told apart once beforehand. Its edges are less sure for that.", "In the slab of La₂SiO₅, the elements' potentials have shifted from the bulk's by amounts that differ by 0.26 eV, and their mean places its edges."]}, "run_times": ["structure search with the learned potential PET-MAD and D3 (240 atoms): 1,280 s on 16 vCPUs (AMD EPYC).", "r²SCAN+rVV10 potentials and edges of a bulk crystal in our DFT code, 2 runs (4 to 32 atoms): 4 to 19 s each on 16 vCPUs (AMD EPYC, Intel Xeon).", "HSE06 band edges of a bulk crystal in our DFT code (4 atoms): 6 s on 16 vCPUs (AMD EPYC).", "HSE06 band edges of a bulk crystal in our DFT code (32 atoms): 12 s on 60 vCPUs (AMD EPYC).", "r²SCAN+rVV10 relaxation of a slab in our DFT code, 5 runs (80 to 240 atoms): 110 to 792 s each on 16 vCPUs (AMD EPYC, Intel Xeon).", "r²SCAN+rVV10 single point of a slab in our DFT code, 2 runs (240 atoms): 357 to 516 s each on 60 vCPUs (AMD EPYC, Intel Xeon).", "r²SCAN+rVV10 single point of a slab in our DFT code, 3 runs (80 to 160 atoms): 60 to 323 s each on 16 vCPUs (AMD EPYC, Intel Xeon)."]}